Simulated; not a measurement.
{"material": "Pm-3m YbPd(110) on Pnma YScO₃(001)", "family": "metals on semiconductors and insulators", "design": {"substrate": "YScO3", "film": "YbPd", "fit": 1}, "method": "One abrupt interface between two stoichiometric slabs in vacuum, at 0 K, with the film strained to the substrate. Indices are on the axes of each space group's standard setting. Each crystal was relaxed beforehand in r²SCAN+rVV10 in VASP. The learned potential PET-MAD ranked its faces and endings, and with D3 chose the arrangement, and but for magnetic metals and some other magnets set the film's thinning and inner displacements and each slab's far face, which DFT holds as they are. r²SCAN+rVV10 in our DFT code (PAW, 480 eV, dipole correction) relaxed up to 6 Å on each side of the interface, and the same atoms of each slab alone, for up to three pairs of endings. The values are those of the pair with the highest work of separation less the cost of its two cuts, which is the potential's less what the bare slabs gain in DFT. Band edges are those of the unstrained bulk crystals in HSE06, plus any spin–orbit shift from r²SCAN in VASP, lined up by the atoms' potentials in each slab's middle, and followed to the interface along any field there.", "check_against_measurements": {"summary": "The barriers were compared with published measurements on 249 pairs, whatever face was measured and with a pair's two barriers related by its measured gap, and were 0.45 eV off for electrons and 0.53 for holes (root mean square), with the largest misses on wide gaps. Their differences between two substrates under one metal beat predicting none, though for electrons only narrowly without the gaps of over 5 eV, but those between two metals on one substrate didn't: they were 0.44 eV off against 0.38, though 70% of those measured at 0.2 eV or more had the right sign. The works were compared with those of 62 pairs, mostly from liquid drops on ceramics or glass and then raised by 28% (the median by which the solid metals' calculated surface energies exceed their liquids' measured surface tensions), and were 0.76 J/m² too high on average, most of all on nitrides, SiC and diamond, and their differences were worse than predicting none (1.04 against 0.54 J/m²). The dipole is unchecked. Where two metals' barriers were calculated to differ by 0.65 eV or more, the measured difference was typically a third of that, so a ranking of metals is the calculation's, and may not hold in real contacts. The 25 electron barriers that were calculated at 0.6 eV or less, with 1.5 eV or more for holes, were 0.5 eV too low on average. About a fifth of the library was added after this comparison: most of its magnets, ordered alloys and semimetals, every crystal of over 24 atoms, and those with Pr, Nd or a noble gas. Eleven electron barriers with those metals, seven of them Cr's, were then 0.77 eV off, or 0.43 without Cr on BN, which was 2.2 eV too low. Three more were stopped unfinished.", "properties": {"electron barrier": {"bar": "missed, with an error in a change of substrate of 0.63 eV, against a bar of 0.40 and 1.31 for predicting no change", "least_change_taken_as_resolved": "0.65 eV"}, "hole barrier": {"bar": "missed, with an error in a change of substrate of 0.80 eV, against a bar of 0.40 and 1.71 for predicting no change", "least_change_taken_as_resolved": "0.8 eV"}}, "failed": {"a barrier's change between two metals on one substrate": "an error of 0.44 eV, against a bar of 0.40 and 0.38 for predicting no change", "work of separation": "an error in a change of 1.04 J/m², against a bar of 0.45 and 0.54 for predicting no change"}}, "warnings": ["Nothing tests how far the two crystals would react in time, or whether this interface could be grown. Other faces, endings or oxygen contents can give very different values."], "caution": "Some of these results are doubtful; see the notes after them.", "substrate": {"formula": "YScO3", "space_group": "Pnma", "lattice_lengths_A": [5.715, 7.888, 5.417], "face": "(001)", "cells_in_the_ending": 1, "outer_planes_before_relaxing": "O₂, O at 0.3 Å, Y₂Sc₂ at 1.0 Å, O at 1.7 Å", "on_the_relaxed_bare_face": "each element's outermost atom lies at a depth of 0.0 Å for O, 0.7 Å for Y and 0.8 Å for Sc", "hse06_gap_eV": 6.3, "r2scan_rvv10_gap_without_spin_orbit_coupling_eV": 5.03, "spin_orbit_coupling_included": true, "bare_ionisation_energy_eV": 6.72, "bare_electron_affinity_eV": 0.42}, "film": {"formula": "YbPd", "space_group": "Pm-3m", "lattice_lengths_A": [3.39, 3.39, 3.39], "face": "(110)", "cells_in_the_ending": 1, "outer_planes_before_relaxing": "YbPd, YbPd at 2.4 Å", "on_the_relaxed_bare_face": "each element's outermost atom lies at a depth of 0.0 Å for Yb and 0.5 Å for Pd", "note": "The lattice lengths are the unstrained crystal's, and the bare levels the strained film's.", "bare_work_function_eV": 3.13}, "fit": "3 cells of YbPd(110) on 1 of YScO₃(001), with [1-11] along [100], in 45.1 Å² and 100 atoms; the film is strained by −2.7% and −5.0% in the plane and +4.0% along its normal", "values": {"electron_barrier_eV": 2.56, "hole_barrier_eV": 3.75, "work_of_separation_J_per_m2": 1.92, "shortest_distance_across_A": 2.18, "interface_dipole_eV": 0.15}, "standard_errors": {}, "definitions": {"electron_barrier_eV": "The substrate's conduction edge less the Fermi level.", "hole_barrier_eV": "The Fermi level less the substrate's valence edge.", "work_of_separation_J_per_m2": "The energy to part the interface into two relaxed slabs, with the film still strained.", "shortest_distance_across_A": "The shortest distance between an atom of the substrate and one of the film.", "interface_dipole_eV": "How far joining raises the film's levels against the substrate's, from where a common vacuum level puts them."}, "search": ["the learned potential PET-MAD, with D3's dispersion, relaxed 32 placings, and has a work of separation of 1.74 J/m² for this one", "YScO₃ ends, before relaxing and in one cell of its face, in O₂, O at 0.3 Å, Y₂Sc₂ at 1.0 Å, O at 1.7 Å", "YbPd ends, before relaxing and in one cell of its face, in YbPd, YbPd at 2.4 Å", "the potential has no spin, and was given Ca in place of Yb"], "other_endings": [], "bonding": "shortest distance across 2.18 Å (Yb–O, the film's atom first); contacts within 1.17 times their covalent radii and 0.7 Å of both atoms' shortest: Yb–O 6.7 per nm² at 2.18–2.22 Å, Pd–Sc 4.4 per nm² at 3.13–3.44 Å, Pd–Y 4.4 per nm² at 3.21–3.39 Å", "structure": {"cell_A": [[5.715, 0.0, 0.0], [0.0, 7.888, 0.0], [0.0, 0.0, 44.8]], "symbols": "O O O Y Sc Sc Y O O O O O O Y Sc Sc Y O O O O O O Y Sc Sc Y O O O O O O Y Sc Sc Y O O O O O O Y Sc Sc Y O O O O O O Y Sc Sc Y O O O O O O Y Sc Sc Y O O O Yb Pd Yb Pd Yb Pd Yb Pd Yb Pd Yb Pd Yb Pd Yb Pd Yb Pd Yb Pd Yb Pd Yb Pd Yb Pd Yb Pd Yb Pd", "substrate_atoms": 70, "positions_from_the_learned_potential_A": [[2.09, 3.76, 7.06], [2.09, 0.18, 7.06], [0.33, 5.92, 7.33], [3.08, 1.97, 7.8], [0.22, 7.85, 7.85], [0.22, 3.98, 7.84], [2.61, 5.92, 7.83], [5.35, 1.97, 8.1], [4.06, 4.49, 8.92], [4.07, 7.34, 8.92], [1.08, 4.36, 9.61], [1.09, 7.46, 9.61], [2.53, 1.97, 9.87], [5.36, 5.91, 10.38], [2.9, 7.87, 10.55], [2.9, 3.96, 10.55], [0.38, 1.97, 10.66], [3.2, 5.92, 11.25], [4.61, 3.38, 11.59], [4.61, 0.57, 11.59], [1.76, 3.41, 12.22], [1.76, 0.53, 12.22], [0.33, 5.92, 12.55], [3.22, 1.97, 13.15], [0.0, 0.0, 13.25], [0.0, 3.94, 13.25], [2.49, 5.92, 13.35], [5.39, 1.97, 13.95], [3.96, 4.48, 14.27], [3.96, 7.36, 14.27], [1.1, 4.48, 14.93], [1.1, 7.36, 14.93], [2.53, 1.97, 15.26], [5.35, 5.92, 15.85], [2.86, 0.0, 15.96], [2.86, 3.94, 15.96], [0.36, 1.97, 16.06], [3.18, 5.92, 16.66], [4.61, 3.41, 16.98], [4.61, 0.53, 16.98], [1.76, 3.41, 17.64], [1.76, 0.53, 17.64], [0.33, 5.92, 17.96], [3.22, 1.97, 18.56], [0.0, 0.0, 18.67], [0.0, 3.94, 18.67], [2.49, 5.92, 18.77], [5.39, 1.97, 19.37], [3.96, 4.48, 19.69], [3.96, 7.36, 19.69], [1.08, 4.45, 20.37], [1.12, 7.33, 20.33], [2.52, 1.98, 20.69], [5.34, 5.91, 21.23], [2.85, 0.03, 21.34], [2.83, 3.92, 21.39], [0.35, 2.04, 21.48], [3.18, 5.92, 22.0], [4.59, 3.47, 22.4], [4.67, 0.49, 22.29], [1.67, 3.4, 23.09], [1.75, 0.49, 23.08], [0.31, 5.91, 23.45], [3.12, 1.93, 24.15], [5.62, 0.0, 23.97], [5.54, 3.97, 24.12], [2.53, 5.98, 24.03], [5.38, 1.97, 24.68], [3.62, 4.29, 24.93], [3.83, 7.55, 24.84], [4.22, 6.99, 37.74], [1.36, 6.99, 37.2], [0.42, 5.67, 34.83], [5.18, 0.41, 35.12], [4.23, 6.98, 32.3], [1.37, 6.98, 32.3], [0.5, 5.67, 29.75], [5.05, 0.36, 29.59], [4.23, 6.94, 26.93], [1.37, 6.95, 27.04], [0.41, 1.73, 37.74], [3.26, 1.73, 37.2], [2.32, 0.41, 34.83], [1.37, 3.04, 35.12], [0.42, 1.72, 32.3], [3.28, 1.72, 32.3], [2.2, 0.4, 29.77], [1.4, 3.05, 29.58], [0.17, 1.82, 26.88], [2.98, 1.5, 27.4], [2.31, 4.36, 37.74], [5.17, 4.36, 37.2], [4.23, 3.04, 34.83], [3.27, 5.67, 35.12], [2.32, 4.35, 32.3], [5.18, 4.35, 32.3], [4.27, 3.02, 29.76], [3.36, 5.7, 29.64], [2.78, 4.18, 27.01], [0.01, 4.56, 27.3]], "relaxed_positions_A": [[2.09, 3.76, 7.06], [2.09, 0.18, 7.06], [0.33, 5.92, 7.33], [3.08, 1.97, 7.8], [0.22, 7.85, 7.85], [0.22, 3.98, 7.84], [2.61, 5.92, 7.83], [5.35, 1.97, 8.1], [4.06, 4.49, 8.92], [4.07, 7.34, 8.92], [1.08, 4.36, 9.61], [1.09, 7.46, 9.61], [2.53, 1.97, 9.87], [5.36, 5.91, 10.38], [2.9, 7.87, 10.55], [2.9, 3.96, 10.55], [0.38, 1.97, 10.66], [3.2, 5.92, 11.25], [4.61, 3.38, 11.59], [4.61, 0.57, 11.59], [1.76, 3.41, 12.22], [1.76, 0.53, 12.22], [0.33, 5.92, 12.55], [3.22, 1.97, 13.15], [0.0, 0.0, 13.25], [0.0, 3.94, 13.25], [2.49, 5.92, 13.35], [5.39, 1.97, 13.95], [3.96, 4.48, 14.27], [3.96, 7.36, 14.27], [1.1, 4.48, 14.93], [1.1, 7.36, 14.93], [2.53, 1.97, 15.26], [5.35, 5.92, 15.85], [2.86, 0.0, 15.96], [2.86, 3.94, 15.96], [0.36, 1.97, 16.06], [3.18, 5.92, 16.66], [4.61, 3.41, 16.98], [4.61, 0.53, 16.98], [1.76, 3.41, 17.64], [1.76, 0.53, 17.64], [0.33, 5.92, 17.96], [3.22, 1.97, 18.56], [0.0, 0.0, 18.67], [0.0, 3.94, 18.67], [2.49, 5.92, 18.77], [5.39, 1.97, 19.37], [3.96, 4.48, 19.69], [3.96, 7.36, 19.69], [1.09, 4.46, 20.35], [1.12, 7.34, 20.32], [2.52, 1.97, 20.67], [5.34, 5.92, 21.23], [2.85, 0.03, 21.35], [2.83, 3.91, 21.39], [0.35, 2.02, 21.5], [3.17, 5.91, 21.99], [4.59, 3.44, 22.39], [4.68, 0.46, 22.3], [1.64, 3.37, 23.05], [1.77, 0.46, 23.1], [0.3, 5.9, 23.42], [3.11, 1.94, 24.19], [5.63, -0.02, 24.0], [5.52, 3.98, 24.1], [2.5, 5.99, 24.02], [5.39, 1.97, 24.71], [3.57, 4.24, 24.89], [3.85, 7.51, 24.85], [4.24, 7.04, 37.63], [1.38, 7.04, 37.09], [0.43, 5.72, 34.72], [5.19, 0.46, 35.01], [4.25, 7.03, 32.2], [1.39, 7.03, 32.2], [0.51, 5.73, 29.64], [5.07, 0.41, 29.55], [4.18, 7.08, 26.97], [1.34, 7.06, 27.02], [0.43, 1.78, 37.63], [3.28, 1.78, 37.09], [2.34, 0.46, 34.72], [1.38, 3.09, 35.01], [0.44, 1.77, 32.2], [3.29, 1.77, 32.2], [2.2, 0.46, 29.71], [1.44, 3.12, 29.52], [0.17, 1.92, 26.87], [2.98, 1.63, 27.37], [2.33, 4.41, 37.63], [5.19, 4.41, 37.09], [4.24, 3.09, 34.72], [3.29, 5.72, 35.01], [2.34, 4.4, 32.2], [5.2, 4.4, 32.2], [4.31, 3.08, 29.69], [3.37, 5.75, 29.62], [2.86, 4.27, 26.97], [0.04, 4.66, 27.15]], "largest_force_eV_per_A": 0.037}, "notes_on_the_results": {"known_limit": "Against measurements of liquid metals on crystals with a gap, this method's works of separation did worse than predicting no change. They are those of ideal, clean faces, and can be many times the measured ones, above all on diamond, SiC and nitrides. "}, "run_times": ["structure search with the learned potential PET-MAD and D3 (100 atoms): 142 s on 16 vCPUs (Intel Xeon).", "r²SCAN+rVV10 potentials and edges of a bulk crystal in our DFT code (20 atoms): 13 s on 16 vCPUs (AMD EPYC).", "HSE06 band edges of a bulk crystal in our DFT code (20 atoms): 14 s on 60 vCPUs (AMD EPYC).", "r²SCAN+rVV10 relaxation of a slab in our DFT code, 2 runs (30 to 100 atoms): 182 to 2,310 s each on 16 vCPUs (Intel Xeon).", "r²SCAN+rVV10 single point of a slab in our DFT code, 2 runs (30 to 100 atoms): 293 to 3,501 s each on 16 vCPUs (Intel Xeon).", "r²SCAN+rVV10 relaxation of a slab in our DFT code (70 atoms): 68 s on 16 vCPUs (Intel Xeon).", "r²SCAN+rVV10 single point of a slab in our DFT code (70 atoms): 114 s on 16 vCPUs (Intel Xeon)."]}